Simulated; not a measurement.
{"series": "Adsorption of chlorinating gases on Ru(0001), with a full layer of H in fcc hollows", "what_changes": "the gas", "about": "These values are gathered from the members' own records, and the series may have further members that aren't given here. A pair of members is compared in the methods that have both. The methods disagree on it if two put it in opposite orders, each by more than any stated margin, and it's otherwise too close to tell if one is within that margin. Signs are counted likewise. A percentage is null where the mean size is within the margin. Agreement between methods doesn't show that they're right.", "quantities": [{"quantity": "adsorption energy, in eV", "methods_and_checks": ["Plane-wave PAW DFT, with one adsorbate in a periodic slab's cell. A learned potential proposed the poses, r²SCAN+rVV10 relaxed the best, and the other functionals took its lowest structure, which they relaxed again on metals and left as it was elsewhere, so another form may be lower in them. Each value is for the lowest structure found in which the adsorbate stays whole, counted from the clean slab and the free adsorbate, and is negative for binding. A member that reacted in every start, or in effect in its lowest structure, is missing. Reactions weren't searched for and no barrier was calculated, so a member with no remark on a lower product may be only metastable too. Members can also differ in their cell, as each one's coverage shows, and unlike surfaces in their slab's thickness and in how fully they're ended."], "members": [{"member": "HCl", "note": "1.0 per nm²; no bond to the surface; its class is unchecked against measurements", "r²SCAN+rVV10": -0.18, "rev-vdW-DF2": -0.16, "vdW-DF2": -0.15}, {"member": "Cl2", "note": "1.0 per nm²; no bond to the surface; the search also met a lower product of a reaction, at -2.21 eV in r²SCAN+rVV10; its class is unchecked against measurements", "r²SCAN+rVV10": -0.31, "rev-vdW-DF2": -0.28, "vdW-DF2": -0.28}, {"member": "BCl3", "note": "1.0 per nm²; no bond to the surface; its class is unchecked against measurements", "r²SCAN+rVV10": -0.41, "rev-vdW-DF2": -0.35, "vdW-DF2": -0.35}, {"member": "SOCl2", "note": "1.0 per nm²; no bond to the surface; its class is unchecked against measurements", "r²SCAN+rVV10": -0.4, "rev-vdW-DF2": -0.35, "vdW-DF2": -0.35}], "agreement": {"margin": 0.05, "all methods": {"on_each_member's_sign": {"agree": 4, "disagree": 0}, "on_each_pair's_order": {"agree": 5, "disagree": 0, "too_close_to_tell": 1}}, "rev-vdW-DF2 against r²SCAN+rVV10": {"on_each_member's_sign": {"agree": 4, "disagree": 0}, "on_each_pair's_order": {"agree": 5, "disagree": 0, "too_close_to_tell": 1}, "mean_difference": 0.04, "mean_absolute_difference_as_percent_of_the_mean_size": 12.3, "mean_absolute_difference_in_changes_between_members_as_percent_of_their_mean_size": 17.9}, "vdW-DF2 against r²SCAN+rVV10": {"on_each_member's_sign": {"agree": 4, "disagree": 0}, "on_each_pair's_order": {"agree": 5, "disagree": 0, "too_close_to_tell": 1}, "mean_difference": 0.0425, "mean_absolute_difference_as_percent_of_the_mean_size": 13.1, "mean_absolute_difference_in_changes_between_members_as_percent_of_their_mean_size": 14.1}}}]}